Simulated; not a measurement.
{"series": "Whole layers on Fe(100)", "what_changes": "the metal", "about": "These values are gathered from the members' own records, and the series may have further members that aren't given here. A pair of members is compared in the methods that have both. The methods disagree on it if two put it in opposite orders, each by more than any stated margin, and it's otherwise too close to tell if one is within that margin. Signs are counted likewise. A percentage is null where the mean size is within the margin. Agreement between methods doesn't show that they're right.", "quantities": [{"quantity": "layer 1's energy per atom over the bulk metal, in eV", "methods_and_checks": ["Slab DFT in our DFT code, on pseudomorphic layers in the face's smallest cell, whose stacking r²SCAN+rVV10 chose and each method relaxed (VASP's values are single points). A negative first layer wets. This method missed our own mark against measurements. In r²SCAN+rVV10 the first layer's sign gave the observed growth in 29 of 35 pairs, and wrongly said 'wets' in 1 and 'does not wet' in 5, while guessing that metals alone are wetted gets 29. Most of the latter misses are cobalt's. Real growth needn't be in equilibrium, and no nitride or carbide was among those pairs. On twelve of their own faces, metals' layers, which should be zero, were within 0.04 eV of it (about 1% of their cohesive energies). The smallest cell can hold a layer that isn't stable. "], "members": [{"member": "Ag", "r²SCAN+rVV10": -0.22, "PBEsol": -0.37, "rev-vdW-DF2": -0.35, "RPBE": -0.32}, {"member": "Al", "r²SCAN+rVV10": -0.93, "PBEsol": -1.26, "rev-vdW-DF2": -1.18, "RPBE": -0.92}, {"member": "Au", "r²SCAN+rVV10": -0.59, "PBEsol": -0.71, "rev-vdW-DF2": -0.67, "RPBE": -0.66}, {"member": "Co", "note": "Its own record lists doubts.", "r²SCAN+rVV10": -0.05, "PBEsol": -0.1, "rev-vdW-DF2": -0.09, "RPBE": -0.06}, {"member": "Cu", "note": "Its own record lists doubts.", "r²SCAN+rVV10": 0.03, "PBEsol": -0.19, "rev-vdW-DF2": -0.2, "RPBE": -0.15}, {"member": "Ir", "r²SCAN+rVV10": -0.01, "PBEsol": -0.04, "rev-vdW-DF2": -0.04, "RPBE": -0.04}, {"member": "Mo", "note": "Its own record lists doubts.", "r²SCAN+rVV10": 0.68, "PBEsol": 0.27, "rev-vdW-DF2": 0.34, "RPBE": 0.49}, {"member": "Nb", "note": "Its own record lists doubts.", "r²SCAN+rVV10": 0.14, "PBEsol": -0.19, "rev-vdW-DF2": -0.11, "RPBE": 0.04}, {"member": "Os", "r²SCAN+rVV10": 0.89, "PBEsol": 0.58, "rev-vdW-DF2": 0.6, "RPBE": 0.69}, {"member": "Pd", "note": "Its own record lists doubts.", "r²SCAN+rVV10": -0.69, "PBEsol": -0.66, "rev-vdW-DF2": -0.65, "RPBE": -0.69}, {"member": "Pt", "note": "Its own record lists doubts.", "r²SCAN+rVV10": -0.8, "PBEsol": -0.7, "rev-vdW-DF2": -0.7, "RPBE": -0.74}, {"member": "Re", "r²SCAN+rVV10": 0.88, "PBEsol": 0.44, "rev-vdW-DF2": 0.49, "RPBE": 0.65}, {"member": "Rh", "note": "Its own record lists doubts.", "r²SCAN+rVV10": -0.43, "PBEsol": -0.29, "rev-vdW-DF2": -0.29, "RPBE": -0.36}, {"member": "Ta", "r²SCAN+rVV10": 0.33, "PBEsol": -0.05, "rev-vdW-DF2": 0.02, "RPBE": 0.19}, {"member": "Ti", "note": "Its own record lists doubts.", "r²SCAN+rVV10": -0.39, "PBEsol": -0.72, "rev-vdW-DF2": -0.64, "RPBE": -0.44}, {"member": "V", "note": "Its own record lists doubts.", "r²SCAN+rVV10": -0.03, "PBEsol": -0.15, "rev-vdW-DF2": -0.09, "RPBE": -0.02}, {"member": "W", "r²SCAN+rVV10": 1.07, "PBEsol": 0.57, "rev-vdW-DF2": 0.63, "RPBE": 0.83}, {"member": "Zn", "note": "Its own record lists doubts.", "r²SCAN+rVV10": -0.55, "PBEsol": -0.89, "rev-vdW-DF2": -0.82, "RPBE": -0.63}], "agreement": {"margin": 0.04, "PBEsol against r²SCAN+rVV10": {"on_each_member's_sign": {"agree": 13, "disagree": 2, "too_close_to_tell": 3}, "on_each_pair's_order": {"agree": 129, "disagree": 8, "too_close_to_tell": 16}, "mean_difference": -0.211, "mean_absolute_difference_as_percent_of_the_mean_size": 49.7, "mean_absolute_difference_in_changes_between_members_as_percent_of_their_mean_size": 31.7}, "rev-vdW-DF2 against r²SCAN+rVV10": {"on_each_member's_sign": {"agree": 13, "disagree": 1, "too_close_to_tell": 4}, "on_each_pair's_order": {"agree": 133, "disagree": 6, "too_close_to_tell": 14}, "mean_difference": -0.171, "mean_absolute_difference_as_percent_of_the_mean_size": 41.8, "mean_absolute_difference_in_changes_between_members_as_percent_of_their_mean_size": 27.8}, "RPBE against r²SCAN+rVV10": {"on_each_member's_sign": {"agree": 14, "disagree": 0, "too_close_to_tell": 4}, "on_each_pair's_order": {"agree": 142, "disagree": 2, "too_close_to_tell": 9}, "mean_difference": -0.0817, "mean_absolute_difference_as_percent_of_the_mean_size": 20.3, "mean_absolute_difference_in_changes_between_members_as_percent_of_their_mean_size": 16.2}}}, {"quantity": "layer 2's energy per atom over the bulk metal, in eV", "methods_and_checks": ["Slab DFT in our DFT code, on pseudomorphic layers in the face's smallest cell, whose stacking r²SCAN+rVV10 chose and each method relaxed (VASP's values are single points). A negative first layer wets. This method missed our own mark against measurements. In r²SCAN+rVV10 the first layer's sign gave the observed growth in 29 of 35 pairs, and wrongly said 'wets' in 1 and 'does not wet' in 5, while guessing that metals alone are wetted gets 29. Most of the latter misses are cobalt's. Real growth needn't be in equilibrium, and no nitride or carbide was among those pairs. On twelve of their own faces, metals' layers, which should be zero, were within 0.04 eV of it (about 1% of their cohesive energies). The smallest cell can hold a layer that isn't stable. "], "members": [{"member": "Ag", "r²SCAN+rVV10": -0.04, "PBEsol": -0.01, "rev-vdW-DF2": -0.01, "RPBE": 0.0}, {"member": "Al", "r²SCAN+rVV10": 0.04, "PBEsol": 0.0, "rev-vdW-DF2": -0.01, "RPBE": 0.01}, {"member": "Au", "r²SCAN+rVV10": -0.04, "PBEsol": 0.01, "rev-vdW-DF2": 0.01, "RPBE": 0.0}, {"member": "Co", "note": "Its own record lists doubts.", "r²SCAN+rVV10": -0.1, "PBEsol": 0.13, "rev-vdW-DF2": 0.11, "RPBE": 0.04}, {"member": "Cu", "note": "Its own record lists doubts.", "r²SCAN+rVV10": -0.02, "PBEsol": 0.04, "rev-vdW-DF2": 0.04, "RPBE": 0.02}, {"member": "Ir", "r²SCAN+rVV10": 0.55, "PBEsol": 0.31, "rev-vdW-DF2": 0.33, "RPBE": 0.39}, {"member": "Mo", "note": "Its own record lists doubts.", "r²SCAN+rVV10": 0.5, "PBEsol": 0.38, "rev-vdW-DF2": 0.37, "RPBE": 0.4}, {"member": "Nb", "note": "Its own record lists doubts.", "r²SCAN+rVV10": 0.21, "PBEsol": 0.15, "rev-vdW-DF2": 0.14, "RPBE": 0.17}, {"member": "Os", "r²SCAN+rVV10": 0.34, "PBEsol": 0.37, "rev-vdW-DF2": 0.37, "RPBE": 0.36}, {"member": "Pd", "note": "Its own record lists doubts.", "r²SCAN+rVV10": 0.11, "PBEsol": 0.05, "rev-vdW-DF2": 0.04, "RPBE": 0.05}, {"member": "Pt", "note": "Its own record lists doubts.", "r²SCAN+rVV10": 0.29, "PBEsol": 0.13, "rev-vdW-DF2": 0.14, "RPBE": 0.18}, {"member": "Re", "r²SCAN+rVV10": 0.08, "PBEsol": 0.22, "rev-vdW-DF2": 0.2, "RPBE": 0.13}, {"member": "Rh", "note": "Its own record lists doubts.", "r²SCAN+rVV10": 0.51, "PBEsol": 0.35, "rev-vdW-DF2": 0.35, "RPBE": 0.39}, {"member": "Ta", "r²SCAN+rVV10": 0.11, "PBEsol": 0.09, "rev-vdW-DF2": 0.08, "RPBE": 0.09}, {"member": "Ti", "note": "Its own record lists doubts.", "r²SCAN+rVV10": 0.02, "PBEsol": 0.03, "rev-vdW-DF2": 0.02, "RPBE": 0.05}, {"member": "V", "note": "Its own record lists doubts.", "r²SCAN+rVV10": -0.03, "PBEsol": -0.06, "rev-vdW-DF2": -0.05, "RPBE": 0.01}, {"member": "W", "r²SCAN+rVV10": 0.55, "PBEsol": 0.36, "rev-vdW-DF2": 0.36, "RPBE": 0.4}, {"member": "Zn", "note": "Its own record lists doubts.", "r²SCAN+rVV10": 0.02, "PBEsol": 0.05, "rev-vdW-DF2": 0.03, "RPBE": 0.04}], "agreement": {"margin": 0.04, "PBEsol against r²SCAN+rVV10": {"on_each_member's_sign": {"agree": 10, "disagree": 1, "too_close_to_tell": 7}, "on_each_pair's_order": {"agree": 102, "disagree": 12, "too_close_to_tell": 39}, "mean_difference": -0.0278, "mean_absolute_difference_as_percent_of_the_mean_size": 46.6, "mean_absolute_difference_in_changes_between_members_as_percent_of_their_mean_size": 52.8}, "rev-vdW-DF2 against r²SCAN+rVV10": {"on_each_member's_sign": {"agree": 9, "disagree": 1, "too_close_to_tell": 8}, "on_each_pair's_order": {"agree": 101, "disagree": 11, "too_close_to_tell": 41}, "mean_difference": -0.0322, "mean_absolute_difference_as_percent_of_the_mean_size": 44.9, "mean_absolute_difference_in_changes_between_members_as_percent_of_their_mean_size": 50.3}, "RPBE against r²SCAN+rVV10": {"on_each_member's_sign": {"agree": 10, "disagree": 0, "too_close_to_tell": 8}, "on_each_pair's_order": {"agree": 104, "disagree": 0, "too_close_to_tell": 49}, "mean_difference": -0.0206, "mean_absolute_difference_as_percent_of_the_mean_size": 34.0, "mean_absolute_difference_in_changes_between_members_as_percent_of_their_mean_size": 36.6}}}, {"quantity": "the first layer buried under the substrate's top one, over lying on it, in eV per atom", "methods_and_checks": ["Slab DFT in our DFT code, on pseudomorphic layers in the face's smallest cell, whose stacking r²SCAN+rVV10 chose and each method relaxed (VASP's values are single points). A negative first layer wets. This method missed our own mark against measurements. In r²SCAN+rVV10 the first layer's sign gave the observed growth in 29 of 35 pairs, and wrongly said 'wets' in 1 and 'does not wet' in 5, while guessing that metals alone are wetted gets 29. Most of the latter misses are cobalt's. Real growth needn't be in equilibrium, and no nitride or carbide was among those pairs. On twelve of their own faces, metals' layers, which should be zero, were within 0.04 eV of it (about 1% of their cohesive energies). The smallest cell can hold a layer that isn't stable. "], "members": [{"member": "Ag", "r²SCAN+rVV10": 1.25, "PBEsol": 1.43, "rev-vdW-DF2": 1.37, "RPBE": 1.3}, {"member": "Al", "r²SCAN+rVV10": 0.75, "PBEsol": 0.65, "rev-vdW-DF2": 0.63, "RPBE": 0.54}, {"member": "Au", "r²SCAN+rVV10": 1.02, "PBEsol": 1.23, "rev-vdW-DF2": 1.18, "RPBE": 1.11}, {"member": "Co", "note": "Its own record lists doubts.", "r²SCAN+rVV10": -0.32, "PBEsol": 0.0, "rev-vdW-DF2": -0.02, "RPBE": -0.11}, {"member": "Cu", "note": "Its own record lists doubts.", "r²SCAN+rVV10": 0.59, "PBEsol": 0.83, "rev-vdW-DF2": 0.83, "RPBE": 0.76}, {"member": "Ir", "r²SCAN+rVV10": -0.24, "PBEsol": 0.02, "rev-vdW-DF2": 0.0, "RPBE": -0.04}, {"member": "Mo", "note": "Its own record lists doubts.", "r²SCAN+rVV10": 0.05, "PBEsol": 0.14, "rev-vdW-DF2": 0.08, "RPBE": -0.02}, {"member": "Nb", "note": "Its own record lists doubts.", "r²SCAN+rVV10": 0.26, "PBEsol": 0.35, "rev-vdW-DF2": 0.27, "RPBE": 0.17}, {"member": "Os", "r²SCAN+rVV10": -0.45, "PBEsol": -0.21, "rev-vdW-DF2": -0.19, "RPBE": -0.28}, {"member": "Pd", "note": "Its own record lists doubts.", "r²SCAN+rVV10": 0.61, "PBEsol": 0.78, "rev-vdW-DF2": 0.73, "RPBE": 0.69}, {"member": "Pt", "note": "Its own record lists doubts.", "r²SCAN+rVV10": 0.26, "PBEsol": 0.45, "rev-vdW-DF2": 0.42, "RPBE": 0.37}, {"member": "Re", "r²SCAN+rVV10": -0.44, "PBEsol": -0.27, "rev-vdW-DF2": -0.27, "RPBE": -0.38}, {"member": "Rh", "note": "Its own record lists doubts.", "r²SCAN+rVV10": 0.06, "PBEsol": 0.32, "rev-vdW-DF2": 0.28, "RPBE": 0.22}, {"member": "Ta", "r²SCAN+rVV10": -0.01, "PBEsol": 0.09, "rev-vdW-DF2": 0.03, "RPBE": -0.08}, {"member": "Ti", "note": "Its own record lists doubts.", "r²SCAN+rVV10": 0.27, "PBEsol": 0.3, "rev-vdW-DF2": 0.21, "RPBE": 0.14}, {"member": "V", "note": "Its own record lists doubts.", "r²SCAN+rVV10": 0.02, "PBEsol": -0.21, "rev-vdW-DF2": -0.22, "RPBE": -0.16}, {"member": "W", "r²SCAN+rVV10": -0.26, "PBEsol": -0.17, "rev-vdW-DF2": -0.21, "RPBE": -0.33}, {"member": "Zn", "note": "Its own record lists doubts.", "r²SCAN+rVV10": 0.92, "PBEsol": 1.15, "rev-vdW-DF2": 1.11, "RPBE": 0.98}], "agreement": {"margin": 0.04, "PBEsol against r²SCAN+rVV10": {"on_each_member's_sign": {"agree": 14, "disagree": 0, "too_close_to_tell": 4}, "on_each_pair's_order": {"agree": 132, "disagree": 5, "too_close_to_tell": 16}, "mean_difference": 0.141, "mean_absolute_difference_as_percent_of_the_mean_size": 41.1, "mean_absolute_difference_in_changes_between_members_as_percent_of_their_mean_size": 24.3}, "rev-vdW-DF2 against r²SCAN+rVV10": {"on_each_member's_sign": {"agree": 14, "disagree": 0, "too_close_to_tell": 4}, "on_each_pair's_order": {"agree": 131, "disagree": 6, "too_close_to_tell": 16}, "mean_difference": 0.105, "mean_absolute_difference_as_percent_of_the_mean_size": 35.1, "mean_absolute_difference_in_changes_between_members_as_percent_of_their_mean_size": 27.0}, "RPBE against r²SCAN+rVV10": {"on_each_member's_sign": {"agree": 14, "disagree": 0, "too_close_to_tell": 4}, "on_each_pair's_order": {"agree": 132, "disagree": 8, "too_close_to_tell": 13}, "mean_difference": 0.03, "mean_absolute_difference_as_percent_of_the_mean_size": 28.0, "mean_absolute_difference_in_changes_between_members_as_percent_of_their_mean_size": 25.9}}}]}